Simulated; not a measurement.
{"formula": "Sc2Pd5Cu", "space_group": "Pbam", "property": "orbital make-up of the electronic states", "method": {"name": "r²SCAN, with Löwdin's projections of the states", "program": "our DFT code", "known_error": "In our tests on 61 crystals, our DFT code and VASP agreed within 0.05 eV on a centre and 1 point on a share nine times in ten, but another choice of orbitals often changes a share by 10 to 60% of itself, and typically moves a centre by 0.1 eV, or by 0.3 for an early metal's d and 0.7 for a metal's p."}, "notes": ["Our DFT code projects the states on free atoms' orbitals, made orthogonal by Löwdin's method, and our own script averages over energy, so counts and shares are approximate.", "A shell's centre is the mean energy of the middle 80% of its filled states, over all its element's atoms, and its marks are the means around their 10% and 90% points. Its count includes its share of the bonds, so a formally empty shell has one too.", "Energies are from the Fermi level, and states are counted down to −12 eV, or −17 for Sc 3d. A shell may have gaps between its marks, so its centre is a mean and needn't be a level. Weight in a distant band can pull a mark far out, and the centre too.", "Densities of states are of both spins, and are converged to about 5%, except beside narrow peaks and in dips. Those at the Fermi level are averaged over about 0.1 eV, so beside a steep edge they take in its tail.", "The d shell of Sc is wide enough to take in part of the neighbours' states, so its weight in the filled states and at the Fermi level can be too high."], "caution": "Some of these results are doubtful; see the notes after them.", "values": {"filled_shells": {"Sc 3d": {"electrons_per_atom": 1.7, "centre_eV": -2.8, "lower_mark_eV": -4.8, "upper_mark_eV": -0.5}, "Pd 4d": {"electrons_per_atom": 9.3, "centre_eV": -3.07, "lower_mark_eV": -4.6, "upper_mark_eV": -1.3}, "Cu 3d": {"electrons_per_atom": 9.7, "centre_eV": -2.51, "lower_mark_eV": -3.9, "upper_mark_eV": -1.4}}, "states_at_the_fermi_level_per_eV_per_atom": 0.21, "mean_states_per_eV_per_atom_in_ranges_from_the_fermi_level": {"−1.5 to 0 eV": 0.73, "−0.3 to 0 eV": 0.25, "0 to 0.3 eV": 0.18, "0 to 1.5 eV": 0.2}, "shares_at_the_fermi_level_percent": {"Sc 3d": 35, "Pd 4d": 13, "Cu 3d": 1, "the rest": 50}, "states_at_the_fermi_level_per_eV_per_atom_of_its_element": {"Sc 3d": 0.3, "Pd 4d": 0.046, "Cu 3d": 0.023}}, "structure": {"cell": {"a": 5.549, "b": 11.045, "c": 3.99}, "sites": [["Sc", "4g", 0.2257, 0.13, 0], ["Pd", "2b", 0, 0, 0.5], ["Pd", "4g", 0.2228, 0.3835, 0], ["Pd", "4h", 0.0282, 0.7456, 0.5], ["Cu", "2d", 0, 0.5, 0.5]], "relaxed_in": "r²SCAN", "starting_structure": "a guess, made by putting other elements into another crystal's structure, and relaxing or resizing it with learned potentials"}, "ground_state": {"method": "r²SCAN", "program": "our DFT code", "energy_above_hull_meV_per_atom": 0, "magnetic_order": "none"}, "notes_on_the_results": {"notes": ["Within 1.5 eV of the Fermi level the density of states, per eV and atom and averaged over about 0.1 eV, is highest (1.33) at the upper end of that range. Within 1.5 eV of the Fermi level it is lowest (0.054) at +0.75 eV.", "The rest of the states lies in shells that aren't named, such as most elements' outer s, or in no orbital, as between the atoms. At the Fermi level it is so large that the named shells are a poor description. Most metals' empty p shells aren't projected on, so their neighbours' counts and shares take in part of that weight."]}, "run_times": {"this_property": ["Our DFT code, r²SCAN single point with density of states (16 atoms, 252 k-points, 1,224-point k-mesh for the density of states): 2.3 min on 16 vCPUs (Intel Xeon)."]}}